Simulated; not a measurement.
{"title": "Sc (adatom) + Al (top layer) → Sc (top layer) + Al (adatom), on AlN(11-20)", "sort": "incorporation of an adatom", "process": "epitaxy on AlN from the vapour, or its doping, pretreatment or contamination", "equation": "Sc (adatom) + Al (top layer) → Sc (top layer) + Al (adatom)", "surface": "AlN(11-20): the unreconstructed a-plane. It is clean.", "series": [{"series": "incorporation of an adatom, as the dopant changes (its sublattice: cation sites; crystal: AlN; face: (11-20); cover: none)", "what_changes": "the dopant", "here": "Sc"}, {"series": "incorporation of an adatom, as the crystal changes (dopant: Sc; its sublattice: cation sites; face: (11-20); cover: none)", "what_changes": "the crystal", "here": "AlN"}, {"series": "incorporation of an adatom, as the face changes (dopant: Sc; its sublattice: cation sites; crystal: AlN; cover: none)", "what_changes": "the face", "here": "(11-20)"}], "method": {"slab": "The slab has 5 atomic layers, and was built at the bulk's r²SCAN+rVV10 lattice constants. Its lowest layer is held, as is the underside's ending of H. The top's reconstruction and cover were chosen, and weren't tested against others. For this record DFT relaxed all but the 32 held atoms of the slab's 97 (Al₄₀ScN₄₀H₁₆), in a periodic cell of 10.75 by 9.95 Å at 90° (1.07 nm²) that is 22.5 Å high.", "dft": "Plane-wave PAW DFT in our DFT code, with a cutoff of 510 eV (around which the plane waves fade out), a 2×2 mesh of k-points shifted from Γ by 0.5 and 0.5 of a step, Gaussian smearing of 0.02 eV and a dipole correction. Structures were converged on r²SCAN+rVV10's own forces, to 0.03 eV/Å unless a doubt says otherwise, by our optimiser, in which a learned potential only chooses the next point. Each energy is then a single point with a search for lower electronic states, magnetic ones included. The values in HSE06-D3(BJ), rev-vdW-DF2, RPBE and ωB97M-V are such single points on r²SCAN+rVV10's structures, and not those methods' own minima or saddles. RPBE has no dispersion term, so can put a state that dispersion binds, as it does a large adsorbed molecule, far too high.", "search": "Where a state's sites or forms were searched, that was done with the potential PET-MAD (PET-MAD-S 1.6, learned from r²SCAN without spin), with D3(BJ) added. DFT relaxed the lowest few, and its lowest is given, passing over any that were seen to have split or swapped atoms. A lower form may exist.", "warnings": "The optimiser's points go through the program's interface for dynamics, which can warn of a trajectory's energy whenever the search jumps to an unrelated structure. A real change of electronic state at a given structure shows against its single point, and is then listed as a doubt."}, "known_errors": ["This sort of energy hasn't been checked against measurements.", "On our structures, mostly of non-metals, VASP's single points repeated 133 of r²SCAN+rVV10's barriers to 0.008 eV on average (1% of their mean size), and 159 reaction energies to 0.012 eV (1%). A finer k-mesh moved such values by under 0.01 eV on average (under 1%), and by 0.17 eV at most.", "Energies are electronic ones, extrapolated to no smearing, with no zero-point, thermal or entropy terms and no spin–orbit coupling. They hold for this slab and coverage, and the slab's size wasn't varied for this case."], "doubts": ["Some of these results are doubtful; see the notes after them."], "values": [{"quantity": "incorporation energy", "definition": "The change in energy as an adatom of Sc and one Al atom of the top layer swap roles, which is negative where that is favoured. Each adatom is in the lowest place that was found near the site, other than those in which it enters the lattice, which can be lower. No path between the two was calculated.", "eV": {"r²SCAN+rVV10": -1.31, "HSE06-D3(BJ)": -1.32, "rev-vdW-DF2": -1.44, "RPBE": -1.48}, "agreement": "The slab's 3 methods with dispersion agree on the sign, and span 0.13 eV, or 10% of r²SCAN+rVV10's value. RPBE, without dispersion, has the same sign as r²SCAN+rVV10."}], "states": {"about": "All of these are r²SCAN+rVV10's, unless a key names another method. An atom's number is its place in the cell, and a bonded neighbour is any atom within about 1.3 times the sum of the covalent radii, which at a saddle can be a mere contact. Atoms' moments are Hirshfeld's. A slab's gap and edges are those of the whole thin slab at its k-points, surface states and underside included, so they aren't the material's own. Those points omit Γ, so they can overstate even the slab's gap, and serve only to compare states. The dipole is the whole cell's, and is positive where its positive end is on top.", "each": [{"state": "Sc as an adatom", "formula": "Al₄₀ScN₄₀H₁₆", "forms_relaxed_by_dft": 4, "bonded_neighbours_Å": {"Sc97": "N8 2.29, N12 2.42, Al14 2.77", "Al10": "N7 1.80, N12 1.88, N24 1.90"}, "bader_charges_e": {"Sc97": 0.87, "Al10": 2.0}, "moments_muB": {"cell": 1.0, "Sc97": 0.78, "Al14": 0.31, "Al10": -0.24}, "gap_eV": {"r²SCAN+rVV10": 1.08, "HSE06-D3(BJ)": 1.58}, "band_edges_from_the_vacuum_eV": {"r²SCAN+rVV10": {"highest_filled": -3.26, "lowest_empty": -2.18}, "HSE06-D3(BJ)": {"highest_filled": -3.54, "lowest_empty": -1.95}}, "dipole_e_Å": 0.79, "positions_Å": "N7 4.43 4.35 13.47; N8 9.77 4.43 13.58; Al10 6.14 4.92 13.42; N12 6.38 6.78 13.57; Al14 10.01 7.62 13.48; N24 7.14 4.37 11.90; Sc97 8.30 5.80 14.68"}, {"state": "Sc in the top layer, and the Al atom that it displaced as an adatom nearby", "formula": "Al₄₀ScN₄₀H₁₆", "forms_relaxed_by_dft": 6, "bonded_neighbours_Å": {"Al97": "N12 1.91, Al2 2.81, Al14 2.86, Al30 2.89, Al13 3.16", "Sc10": "N7 1.97, N24 2.05, N12 2.15"}, "bader_charges_e": {"Al97": 0.4, "Sc10": 1.89}, "moments_muB": {"cell": 1.0, "Al97": 0.26, "Al2": 0.23, "Al14": 0.17}, "gap_eV": {"r²SCAN+rVV10": 1.38, "HSE06-D3(BJ)": 1.69}, "band_edges_from_the_vacuum_eV": {"r²SCAN+rVV10": {"highest_filled": -4.27, "lowest_empty": -2.89}, "HSE06-D3(BJ)": {"highest_filled": -4.41, "lowest_empty": -2.71}}, "dipole_e_Å": 0.92, "positions_Å": "Al2 6.22 10.08 13.51; N7 4.48 4.35 13.52; Sc10 6.39 4.75 13.76; N12 6.34 6.89 13.60; Al13 4.66 7.61 13.32; Al14 9.95 7.54 13.47; N24 7.19 4.38 11.91; Al30 7.19 7.46 11.94; Al97 7.43 7.89 14.79"}]}, "notes_on_the_results": {"doubts": ["As DFT relaxed the state “Sc in the top layer, and the Al atom that it displaced as an adatom nearby”, Al2–Al97 formed."]}, "run_times": ["relaxations with the learned potential PET-MAD and D3(BJ), 2 runs (97 atoms): 99 to 126 s each on 8 vCPUs (Intel Xeon).", "r²SCAN+rVV10 relaxation in our DFT code, with the learned potential PET-MAD choosing the steps, 10 runs (97 atoms): 226 to 1,777 s each on 16 vCPUs (AMD EPYC, AMD EPYC 9755, Intel Xeon).", "r²SCAN+rVV10 single point in our DFT code, with a search for lower electronic states, 10 runs (97 atoms): 76 to 188 s each on 16 vCPUs (AMD EPYC, AMD EPYC 9755, Intel Xeon).", "rev-vdW-DF2 single point in our DFT code, with a search for lower electronic states, 2 runs (97 atoms): 107 to 131 s each on 16 vCPUs (Intel Xeon).", "RPBE single point in our DFT code, with a search for lower electronic states, 2 runs (97 atoms): 72 to 80 s each on 16 vCPUs (AMD EPYC).", "HSE06-D3(BJ) single point in our DFT code, with a search for lower electronic states, 2 runs (97 atoms): 655 to 818 s each on 16 vCPUs (AMD EPYC, Intel Xeon).", "ωB97M-V single point in our DFT code, with a search for lower electronic states (97 atoms): 1,909 s on 16 vCPUs (AMD EPYC 9755)."]}